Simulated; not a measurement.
{"formula": "Ba3Ga5", "space_group": "Cmcm", "property": "plasma frequency and Fermi velocity", "method": {"name": "r²SCAN", "program": "The DFT code and BoltzTraP2 26.3.1", "known_error": "In our tests on 28 metals, its plasma frequencies missed the measured ones by 13% in the median and were mostly too high, most of all in the magnets Fe and FeSn, at 1.7 and 2.6 times the measured."}, "notes": ["BoltzTraP2 interpolated the bands from 574 irreducible k-points. The sums over the Fermi surface are at 300 K, without spin–orbit coupling. The plasma frequency is Drude's, unscreened. All electrons are taken to have one mean free path λ, which isn't calculated. Correlations that make electrons heavier are left out."], "caution": "The crystal's structure or ground state is in some doubt; see the notes after the results.", "values": {"plasma_frequency_eV": 2.52, "rms_fermi_velocity_1e5_m_per_s": 3.97, "resistivity_times_mean_free_path_1e-16_ohm_m2": 32.4, "lowest_plasma_frequency_eV": 1.89, "highest_plasma_frequency_eV": 3.34, "resistivity_times_mean_free_path_along_best_axis_1e-16_ohm_m2": 18.7, "resistivity_times_mean_free_path_along_worst_axis_1e-16_ohm_m2": 56.0}, "structure": {"cell": {"a": 4.483, "b": 12.894, "c": 16.111}, "sites": [["Ba", "4c", 0, 0.1414, 0.25], ["Ba", "8f", 0, 0.4336, 0.0997], ["Ga", "4c", 0, 0.8419, 0.25], ["Ga", "8f", 0, 0.1659, 0.0381], ["Ga", "8f", 0, 0.2664, 0.6057]], "relaxed_in": "r²SCAN", "starting_structure": "a guess, made by putting other elements into another crystal's structure, and relaxing or resizing it with learned potentials"}, "ground_state": {"method": "r²SCAN", "program": "dft", "energy_above_hull_meV_per_atom": 31, "magnetic_order": "none"}, "notes_on_the_results": {"notes": ["The plasma frequency is 3.34 eV along a, 2.08 along b and 1.89 along c, with a root mean square of 2.52. On their own k-mesh, these sums have 0.45 states per eV and atom at the Fermi level.", "The resistivity times λ is 18.7 × 10⁻¹⁶ Ω m² along a, 46.5 along b and 56.0 along c, with a harmonic mean of 32.4.", "The remaining notes are on the crystal's structure and ground state.", "The crystal's relaxation moved far from the starting structure."]}, "run_times": {"this_property": ["r²SCAN single point with band energies, 7 runs (16 atoms, 108 k-points): from 19 s (bands at 48 k-points) to 87 s (bands at 574 k-points) on 16 vCPUs (Intel Xeon), summing to 6.3 min.", "BoltzTraP2, band interpolation and Boltzmann transport, 4 runs (16 atoms, 9 bands): from 3 s (48 irreducible k-points) to 4 s (574 irreducible k-points) on 4 vCPUs (AMD EPYC), summing to 13 s.", "Together these used 1.7 vCPU-hours."]}}